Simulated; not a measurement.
{"material": "P6₃/mmc BN(0001) on P4₂/mnm GeO₂(110)", "family": "junctions of semiconductors and insulators", "design": {"substrate": "GeO2", "film": "BN", "fit": 1}, "method": "One abrupt interface between two stoichiometric slabs in vacuum, at 0 K, with the film strained to the substrate. Indices are on the axes of each space group's standard setting. Each crystal was relaxed beforehand in r²SCAN+rVV10 in VASP. The learned potential PET-MAD ranked its faces and endings, and with D3 chose the arrangement, and but for magnetic metals and some other magnets set the film's thinning and inner displacements and each slab's far face, which DFT holds as they are. r²SCAN+rVV10 in our DFT code (PAW, 480 eV, dipole correction) relaxed up to 6 Å on each side of the interface, and the same atoms of each slab alone, for up to three pairs of endings. The values are those of the pair with the highest work of separation less the cost of its two cuts, which is the potential's less what the bare slabs gain in DFT. Band edges are those of the unstrained bulk crystals in HSE06, plus any spin–orbit shift from r²SCAN in VASP, lined up by the atoms' potentials in each slab's middle, and followed to the interface along any field there.", "check_against_measurements": {"summary": "The valence offsets were compared with published measurements on 103 pairs, whatever face was measured, and the conduction offsets on 40, many of them derived from measured gaps. They were 0.91 and 0.93 eV off (root mean square). Half of the valence offsets were within 0.38 eV, but 19 missed by over 1 eV, and the worst by 3.9 eV. Sorted afterwards, those with a face that is said to be made neutral by a partly filled plane, or with a warning of a field, did no better than predicting no change, and those with a gap of over 6 eV were about 1.2 eV off. The work and the dipole are unchecked. About a fifth of the library was added after this comparison: most of its magnets, ordered alloys and semimetals, every crystal of over 24 atoms, and those with Pr, Nd or a noble gas.", "properties": {"valence offset": {"bar": "missed, with a mean error in a change of 0.92 eV, against a bar of 0.35 and 1.76 for predicting no change", "least_change_taken_as_resolved": "0.95 eV"}, "conduction offset": {"bar": "missed, with a mean error in a change of 0.70 eV, against a bar of 0.35 and 1.42 for predicting no change", "least_change_taken_as_resolved": "0.95 eV"}}}, "warnings": ["Nothing tests how far the two crystals would react in time, or whether this interface could be grown. Other faces, endings or oxygen contents can give very different values."], "substrate": {"formula": "GeO2", "space_group": "P4_2/mnm", "lattice_lengths_A": [4.4, 4.4, 2.875], "face": "(110)", "cells_in_the_ending": 1, "outer_planes_before_relaxing": "O, Ge₂O₂ at 1.2 Å, O at 2.4 Å", "on_the_relaxed_bare_face": "each element's outermost atom lies at a depth of 0.0 Å for O and 1.1 Å for Ge", "hse06_gap_eV": 3.75, "r2scan_rvv10_gap_without_spin_orbit_coupling_eV": 2.51, "spin_orbit_coupling_included": true, "bare_ionisation_energy_eV": 9.34, "bare_electron_affinity_eV": 5.59}, "film": {"formula": "BN", "space_group": "P6_3/mmc", "lattice_lengths_A": [2.502, 2.502, 6.471], "face": "(0001)", "cells_in_the_ending": 1, "outer_planes_before_relaxing": "BN, BN at 3.2 Å", "on_the_relaxed_bare_face": "each element's outermost atom lies at a depth of 0.0 Å for N and 0.0 Å for B", "note": "The lattice lengths are the unstrained crystal's, and the bare levels the strained film's.", "hse06_gap_eV": 5.52, "r2scan_rvv10_gap_without_spin_orbit_coupling_eV": 4.72, "spin_orbit_coupling_included": false, "bare_ionisation_energy_eV": 6.57, "bare_electron_affinity_eV": 1.05}, "fit": "10 cells of BN(0001) on 3 of GeO₂(110), with [5-4-10] along [1-11], in 53.7 Å² and 228 atoms; the film is strained by +3.9% and −4.8% in the plane and +0.5% along its normal", "values": {"valence_offset_eV": 2.72, "conduction_offset_eV": 4.49, "work_of_separation_J_per_m2": 0.34, "shortest_distance_across_A": 2.63, "interface_dipole_eV": -0.05, "alignment": "staggered (type II), with the lower conduction edge in GeO₂ and the higher valence edge in BN"}, "standard_errors": {}, "definitions": {"valence_offset_eV": "The film's valence edge less the substrate's.", "conduction_offset_eV": "The film's conduction edge less the substrate's.", "work_of_separation_J_per_m2": "The energy to part the interface into two relaxed slabs, with the film still strained.", "shortest_distance_across_A": "The shortest distance between an atom of the substrate and one of the film.", "interface_dipole_eV": "How far joining raises the film's levels against the substrate's, from where a common vacuum level puts them."}, "search": ["the learned potential PET-MAD, with D3's dispersion, relaxed 32 placings, and has a work of separation of 0.45 J/m² for this one", "GeO₂ ends, before relaxing and in one cell of its face, in O, Ge₂O₂ at 1.2 Å, O at 2.4 Å", "BN ends, before relaxing and in one cell of its face, in BN, BN at 3.2 Å"], "other_endings": [], "bonding": "shortest distance across 2.63 Å (B–O, the film's atom first); contacts within 1.17 times their covalent radii and 0.7 Å of both atoms' shortest: none", "structure": {"cell_A": [[2.875, 6.222, 0.0], [-5.751, 6.222, 0.0], [0.0, 0.0, 50.4]], "symbols": "O Ge Ge O O O O Ge Ge O O O O Ge Ge O O O O Ge Ge O O O O Ge Ge O O O O Ge Ge O O O O Ge Ge O O O O Ge Ge O O O O Ge Ge O O O O Ge Ge O O O O Ge Ge O O O O Ge Ge O O O O Ge Ge O O O O Ge Ge O O O O Ge Ge O O O O Ge Ge O O O O Ge Ge O O O O Ge Ge O O O B N B N B N B N B N B N B N B N B N B N B N B N B N B N B N B N B N B N B N B N B N B N B N B N B N B N B N B N B N B N B N B N B N B N B N B N B N B N B N B N B N B N B N B N B N B N B N B N B N B N B N B N B N B N B N B N B N B N B N B N", "substrate_atoms": 108, "positions_from_the_learned_potential_A": [[-2.88, 6.22, 6.57], [-2.88, 9.33, 7.95], [-1.44, 6.22, 7.64], [-1.44, 8.18, 7.67], [-1.44, 10.48, 7.66], [-2.87, 6.22, 9.01], [-2.88, 9.33, 9.75], [-2.88, 6.22, 10.88], [-1.44, 9.33, 10.99], [-4.31, 5.0, 10.94], [-1.44, 7.44, 10.93], [-2.88, 9.33, 12.15], [-2.88, 6.22, 12.84], [-2.88, 9.33, 14.05], [-1.44, 6.22, 14.05], [-1.44, 8.12, 14.05], [-1.44, 10.54, 14.05], [-2.88, 6.22, 15.26], [-2.88, 9.33, 15.95], [-2.88, 6.22, 17.16], [-1.44, 9.33, 17.16], [-4.31, 5.01, 17.16], [-1.44, 7.43, 17.16], [-2.88, 9.33, 18.37], [-2.88, 6.22, 19.06], [-2.87, 9.33, 20.29], [-1.44, 6.22, 20.2], [-1.44, 8.1, 20.28], [-1.44, 10.56, 20.28], [-2.88, 6.22, 21.46], [-2.88, 9.33, 22.19], [-2.88, 6.22, 23.25], [-1.44, 9.33, 23.53], [-4.32, 5.07, 23.55], [-1.44, 7.37, 23.55], [-2.88, 9.34, 24.62], [2.87, 6.22, 6.57], [-0.0, 3.11, 7.95], [-4.32, 6.22, 7.64], [-4.31, 8.18, 7.67], [1.44, 4.26, 7.66], [-2.87, 12.44, 9.01], [-0.0, 3.11, 9.75], [-2.88, 12.44, 10.88], [-4.31, 9.33, 10.99], [1.44, 5.0, 10.94], [-4.31, 7.44, 10.93], [0.0, 3.11, 12.15], [0.0, 0.0, 12.84], [0.0, 3.11, 14.05], [-4.31, 6.22, 14.05], [-4.31, 8.12, 14.05], [1.44, 4.32, 14.05], [0.0, 0.0, 15.26], [0.0, 3.11, 15.95], [0.0, 0.0, 17.16], [1.44, 3.11, 17.16], [1.44, 5.01, 17.16], [-4.31, 7.43, 17.16], [0.0, 3.11, 18.37], [0.0, 0.0, 19.06], [-0.0, 3.11, 20.29], [-4.31, 6.22, 20.2], [-4.31, 8.11, 20.28], [1.44, 4.33, 20.27], [2.87, 6.22, 21.46], [-0.0, 3.11, 22.19], [2.87, 6.23, 23.24], [1.43, 3.12, 23.54], [1.43, 5.08, 23.56], [-4.32, 7.38, 23.56], [-0.0, 3.11, 24.63], [-0.0, 6.22, 6.57], [-0.0, 9.33, 7.95], [1.44, 6.22, 7.64], [-1.44, 1.96, 7.67], [-1.44, 4.26, 7.66], [0.0, 6.22, 9.01], [-0.0, 9.33, 9.75], [-0.0, 6.22, 10.88], [-1.44, 3.11, 10.99], [-1.44, 5.0, 10.94], [1.44, 7.44, 10.93], [-2.88, 3.11, 12.15], [0.0, 6.22, 12.84], [-2.88, 3.11, 14.05], [1.44, 6.22, 14.05], [-1.44, 1.9, 14.05], [-1.44, 4.32, 14.05], [0.0, 6.22, 15.26], [-2.88, 3.11, 15.95], [0.0, 6.22, 17.16], [-1.44, 3.11, 17.16], [-1.44, 5.01, 17.16], [1.44, 7.43, 17.16], [-2.88, 3.11, 18.37], [0.0, 6.22, 19.06], [-0.0, 9.33, 20.29], [1.44, 6.22, 20.2], [-1.44, 1.89, 20.28], [-1.44, 4.33, 20.27], [0.0, 6.22, 21.45], [-0.0, 9.33, 22.19], [-0.01, 6.23, 23.24], [-1.44, 3.11, 23.53], [-1.44, 5.07, 23.55], [1.43, 7.38, 23.55], [-0.0, 9.33, 24.61], [-2.42, 5.35, 43.83], [-3.77, 4.91, 43.83], [-3.76, 4.98, 40.48], [-2.41, 5.41, 40.48], [-2.42, 5.39, 37.14], [-3.77, 4.95, 37.14], [-3.77, 4.96, 33.89], [-2.42, 5.4, 33.89], [-2.38, 5.35, 30.53], [-3.73, 4.91, 30.54], [-3.66, 4.94, 27.17], [-2.31, 5.38, 27.09], [-2.99, 7.83, 43.83], [-4.34, 7.4, 43.83], [-4.33, 7.46, 40.48], [-2.98, 7.9, 40.48], [-2.99, 7.88, 37.14], [-4.34, 7.44, 37.14], [-4.34, 7.45, 33.89], [-2.99, 7.89, 33.89], [-2.95, 7.84, 30.56], [-4.3, 7.4, 30.6], [-4.23, 7.43, 27.31], [-2.88, 7.86, 27.23], [-1.27, 9.7, 43.83], [-2.62, 9.26, 43.83], [-2.61, 9.33, 40.48], [-1.26, 9.77, 40.48], [-1.27, 9.74, 37.14], [-2.62, 9.31, 37.14], [-2.62, 9.31, 33.89], [-1.27, 9.75, 33.89], [-1.23, 9.7, 30.53], [-2.58, 9.27, 30.57], [-2.51, 9.3, 27.23], [-1.16, 9.74, 27.19], [0.46, 2.23, 43.83], [-0.89, 1.8, 43.83], [-0.88, 1.86, 40.48], [0.47, 2.3, 40.48], [0.46, 2.28, 37.14], [-0.89, 1.84, 37.14], [-0.89, 1.85, 33.89], [0.46, 2.29, 33.89], [0.5, 2.23, 30.59], [-0.85, 1.8, 30.59], [-0.78, 1.84, 27.34], [0.57, 2.27, 27.42], [-3.57, 10.32, 43.83], [0.83, 3.66, 43.83], [0.84, 3.73, 40.48], [-3.56, 10.39, 40.48], [-3.57, 10.37, 37.14], [0.83, 3.71, 37.14], [0.83, 3.71, 33.89], [-3.57, 10.37, 33.89], [-3.52, 10.33, 30.59], [0.87, 3.67, 30.6], [0.94, 3.7, 27.37], [-3.46, 10.35, 27.38], [-4.72, 5.97, 43.83], [-3.19, 11.75, 43.83], [2.57, 5.6, 40.48], [-4.71, 6.04, 40.48], [-4.72, 6.01, 37.14], [2.56, 5.57, 37.14], [2.56, 5.58, 33.89], [-4.72, 6.02, 33.89], [-4.68, 5.97, 30.58], [-3.15, 11.76, 30.61], [-3.08, 11.78, 27.35], [-4.61, 6.0, 27.27], [-0.12, 4.72, 43.83], [-1.47, 4.29, 43.83], [-1.46, 4.35, 40.48], [-0.11, 4.79, 40.48], [-0.12, 4.77, 37.14], [-1.47, 4.33, 37.14], [-1.47, 4.34, 33.89], [-0.12, 4.77, 33.89], [-0.08, 4.73, 30.56], [-1.43, 4.29, 30.54], [-1.35, 4.32, 27.2], [-0.01, 4.76, 27.31], [1.61, 6.59, 43.83], [0.26, 6.15, 43.83], [0.27, 6.22, 40.48], [1.62, 6.66, 40.48], [1.61, 6.63, 37.14], [0.26, 6.2, 37.14], [0.26, 6.2, 33.89], [1.61, 6.64, 33.89], [1.65, 6.59, 30.58], [0.3, 6.15, 30.56], [0.37, 6.19, 27.26], [1.72, 6.62, 27.36], [-0.69, 7.21, 43.83], [-2.04, 6.78, 43.83], [-2.03, 6.84, 40.48], [-0.68, 7.28, 40.48], [-0.69, 7.26, 37.14], [-2.04, 6.82, 37.14], [-2.04, 6.83, 33.89], [-0.69, 7.26, 33.89], [-0.65, 7.21, 30.53], [-2.0, 6.78, 30.53], [-1.93, 6.81, 27.13], [-0.57, 7.25, 27.12], [-1.84, 2.86, 43.83], [-0.32, 8.64, 43.83], [-0.31, 8.71, 40.48], [-1.83, 2.92, 40.48], [-1.84, 2.9, 37.14], [-0.32, 8.69, 37.14], [-0.32, 8.69, 33.89], [-1.84, 2.91, 33.89], [-1.8, 2.86, 30.54], [-0.28, 8.64, 30.52], [-0.2, 8.68, 27.14], [-1.73, 2.89, 27.26]], "relaxed_positions_A": [[-2.88, 6.22, 6.57], [-2.88, 9.33, 7.95], [-1.44, 6.22, 7.64], [-1.44, 8.18, 7.67], [-1.44, 10.48, 7.66], [-2.87, 6.22, 9.01], [-2.88, 9.33, 9.75], [-2.88, 6.22, 10.88], [-1.44, 9.33, 10.99], [-4.31, 5.0, 10.94], [-1.44, 7.44, 10.93], [-2.88, 9.33, 12.15], [-2.88, 6.22, 12.84], [-2.88, 9.33, 14.05], [-1.44, 6.22, 14.05], [-1.44, 8.12, 14.05], [-1.44, 10.54, 14.05], [-2.88, 6.22, 15.26], [-2.88, 9.33, 15.95], [-2.88, 6.22, 17.16], [-1.44, 9.33, 17.16], [-4.31, 5.01, 17.16], [-1.44, 7.43, 17.16], [-2.88, 9.33, 18.37], [-2.88, 6.22, 19.06], [-2.88, 9.33, 20.32], [-1.44, 6.22, 20.23], [-1.44, 8.11, 20.26], [-1.44, 10.55, 20.26], [-2.87, 6.22, 21.46], [-2.88, 9.33, 22.19], [-2.88, 6.22, 23.27], [-1.45, 9.33, 23.54], [-4.31, 5.06, 23.53], [-1.44, 7.38, 23.53], [-2.88, 9.34, 24.62], [2.87, 6.22, 6.57], [-0.0, 3.11, 7.95], [-4.32, 6.22, 7.64], [-4.31, 8.18, 7.67], [1.44, 4.26, 7.66], [-2.87, 12.44, 9.01], [-0.0, 3.11, 9.75], [-2.88, 12.44, 10.88], [-4.31, 9.33, 10.99], [1.44, 5.0, 10.94], [-4.31, 7.44, 10.93], [0.0, 3.11, 12.15], [0.0, 0.0, 12.84], [0.0, 3.11, 14.05], [-4.31, 6.22, 14.05], [-4.31, 8.12, 14.05], [1.44, 4.32, 14.05], [0.0, 0.0, 15.26], [0.0, 3.11, 15.95], [0.0, 0.0, 17.16], [1.44, 3.11, 17.16], [1.44, 5.01, 17.16], [-4.31, 7.43, 17.16], [0.0, 3.11, 18.37], [0.0, 0.0, 19.06], [0.0, 3.11, 20.32], [-4.31, 6.22, 20.22], [-4.31, 8.11, 20.26], [1.44, 4.34, 20.26], [2.88, 6.22, 21.46], [-0.0, 3.11, 22.19], [2.88, 6.22, 23.26], [1.44, 3.11, 23.55], [1.44, 5.07, 23.53], [-4.31, 7.38, 23.54], [-0.0, 3.11, 24.62], [-0.0, 6.22, 6.57], [-0.0, 9.33, 7.95], [1.44, 6.22, 7.64], [-1.44, 1.96, 7.67], [-1.44, 4.26, 7.66], [0.0, 6.22, 9.01], [-0.0, 9.33, 9.75], [-0.0, 6.22, 10.88], [-1.44, 3.11, 10.99], [-1.44, 5.0, 10.94], [1.44, 7.44, 10.93], [-2.88, 3.11, 12.15], [0.0, 6.22, 12.84], [-2.88, 3.11, 14.05], [1.44, 6.22, 14.05], [-1.44, 1.9, 14.05], [-1.44, 4.32, 14.05], [0.0, 6.22, 15.26], [-2.88, 3.11, 15.95], [0.0, 6.22, 17.16], [-1.44, 3.11, 17.16], [-1.44, 5.01, 17.16], [1.44, 7.43, 17.16], [-2.88, 3.11, 18.37], [0.0, 6.22, 19.06], [0.0, 9.33, 20.32], [1.44, 6.22, 20.22], [-1.44, 1.89, 20.26], [-1.44, 4.34, 20.26], [0.0, 6.23, 21.46], [-0.01, 9.33, 22.18], [-0.0, 6.23, 23.26], [-1.44, 3.11, 23.54], [-1.44, 5.07, 23.52], [1.44, 7.38, 23.53], [-0.01, 9.34, 24.6], [-2.34, 5.38, 43.81], [-3.69, 4.95, 43.81], [-3.68, 5.01, 40.46], [-2.33, 5.45, 40.46], [-2.34, 5.43, 37.12], [-3.69, 4.99, 37.12], [-3.69, 5.0, 33.87], [-2.34, 5.44, 33.87], [-2.36, 5.28, 30.5], [-3.71, 4.84, 30.52], [-3.71, 5.02, 27.24], [-2.36, 5.46, 27.09], [-2.92, 7.87, 43.81], [-4.27, 7.44, 43.81], [-4.26, 7.5, 40.46], [-2.91, 7.94, 40.46], [-2.92, 7.92, 37.12], [-4.27, 7.48, 37.12], [-4.27, 7.49, 33.87], [-2.92, 7.92, 33.87], [-2.94, 7.77, 30.57], [-4.28, 7.33, 30.65], [-4.27, 7.52, 27.45], [-2.92, 7.95, 27.33], [-1.19, 9.74, 43.81], [-2.54, 9.3, 43.81], [-2.53, 9.37, 40.46], [-1.18, 9.81, 40.46], [-1.19, 9.78, 37.12], [-2.54, 9.35, 37.12], [-2.54, 9.35, 33.87], [-1.19, 9.79, 33.87], [-1.21, 9.63, 30.52], [-2.56, 9.2, 30.59], [-2.55, 9.38, 27.36], [-1.2, 9.82, 27.23], [0.53, 2.27, 43.81], [-0.82, 1.84, 43.81], [-0.81, 1.9, 40.46], [0.54, 2.34, 40.46], [0.53, 2.32, 37.12], [-0.82, 1.88, 37.12], [-0.82, 1.89, 33.87], [0.54, 2.32, 33.87], [0.51, 2.17, 30.67], [-0.84, 1.73, 30.65], [-0.83, 1.92, 27.43], [0.52, 2.35, 27.56], [-3.49, 10.36, 43.81], [0.91, 3.7, 43.81], [0.92, 3.77, 40.46], [-3.48, 10.43, 40.46], [-3.49, 10.41, 37.12], [0.91, 3.75, 37.12], [0.91, 3.75, 33.87], [-3.49, 10.41, 33.87], [-3.51, 10.25, 30.66], [0.89, 3.6, 30.69], [0.9, 3.78, 27.49], [-3.5, 10.44, 27.52], [-4.64, 6.01, 43.81], [-3.12, 11.79, 43.81], [2.64, 5.64, 40.46], [-4.63, 6.07, 40.46], [-4.64, 6.05, 37.12], [2.63, 5.61, 37.12], [2.64, 5.62, 33.87], [-4.64, 6.06, 33.87], [-4.66, 5.9, 30.62], [-3.14, 11.69, 30.68], [-3.13, 11.86, 27.49], [-4.65, 6.08, 27.41], [-0.04, 4.76, 43.81], [-1.39, 4.33, 43.81], [-1.38, 4.39, 40.46], [-0.03, 4.83, 40.46], [-0.04, 4.81, 37.12], [-1.39, 4.37, 37.12], [-1.39, 4.38, 33.87], [-0.04, 4.81, 33.87], [-0.06, 4.66, 30.6], [-1.41, 4.22, 30.52], [-1.4, 4.4, 27.22], [-0.05, 4.84, 27.36], [1.68, 6.63, 43.81], [0.33, 6.19, 43.81], [0.34, 6.26, 40.46], [1.69, 6.7, 40.46], [1.68, 6.67, 37.12], [0.33, 6.24, 37.12], [0.34, 6.24, 33.87], [1.69, 6.68, 33.87], [1.66, 6.52, 30.65], [0.31, 6.09, 30.59], [0.32, 6.27, 27.31], [1.67, 6.71, 27.45], [-0.62, 7.25, 43.81], [-1.97, 6.81, 43.81], [-1.96, 6.88, 40.46], [-0.61, 7.32, 40.46], [-0.62, 7.29, 37.12], [-1.97, 6.86, 37.12], [-1.97, 6.86, 33.87], [-0.62, 7.3, 33.87], [-0.64, 7.14, 30.51], [-1.99, 6.71, 30.48], [-1.98, 6.89, 27.16], [-0.62, 7.32, 27.1], [-1.77, 2.9, 43.81], [-0.24, 8.68, 43.81], [-0.23, 8.75, 40.46], [-1.76, 2.96, 40.46], [-1.77, 2.94, 37.12], [-0.24, 8.72, 37.12], [-0.24, 8.73, 33.87], [-1.77, 2.95, 33.87], [-1.79, 2.79, 30.55], [-0.26, 8.57, 30.48], [-0.25, 8.76, 27.16], [-1.77, 2.97, 27.27]], "largest_force_eV_per_A": 0.212}, "run_times": ["structure search with the learned potential PET-MAD and D3 (228 atoms): 941 s on 16 vCPUs (AMD EPYC).", "r²SCAN+rVV10 potentials and edges of a bulk crystal in our DFT code, 2 runs (4 to 6 atoms): 3 to 4 s each on 16 vCPUs (AMD EPYC).", "HSE06 band edges of a bulk crystal in our DFT code, 2 runs (4 to 6 atoms): 4 to 5 s each on 16 vCPUs (AMD EPYC).", "r²SCAN+rVV10 relaxation of a slab in our DFT code, 3 runs (108 to 228 atoms): 65 to 757 s each on 16 vCPUs (AMD EPYC).", "r²SCAN+rVV10 single point of a slab in our DFT code, 3 runs (108 to 228 atoms): 106 to 252 s each on 16 vCPUs (AMD EPYC, Intel Xeon)."]}